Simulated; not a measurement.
{"subject": "Diffusion of Sn along the coincidence interface of Cu(111) with O-terminated α-quartz SiO2(0001)", "series": ["Solutes and the host's own atoms diffusing along the coincidence interface of Cu(111) with O-terminated α-quartz SiO2(0001), in which the moving element changes", "Diffusion of Sn along interfaces of Cu (fcc), in which the liner or cap changes"], "method": "Plane-wave PAW r²SCAN, at a cutoff of 540 eV, with no spin–orbit coupling, zero-point energy, tunnelling or entropy. The periodic cell has 138 sites and one defect, 8.8 Å from its images. Its size is fixed, as are the atoms at its second interface, 14.3 Å away through the Cu and 10.8 Å on the other side. The perfect crystal's cell has 108 sites, and meshes that are about as dense. A learned potential proposed the defect's forms and the hops between them, some of several atoms at once, from 4.5 Å into the Cu, where heights are negative, to 1.0 Å beyond the interface. The guest wasn't tried on the sites of the SiO2 or inside that, where it may lie lower. An optimiser of ours then relaxed on r²SCAN's forces the forms that might be lowest, and the forms and saddles of the lowest routes, aiming at 0.03 eV/Å, on 6 k-points and with a Gaussian smearing of 0.25 eV. Those runs had no spin. It passed by those of the host's hops that the potential, corrected by the case's DFT results, put about 0.3 eV or more under their route's top. For some lesser hop it found only a path that stays under the route's top, and no saddle. Hops in which atoms pass from site to site in a ring round the cell were left out. Each relaxed hop was traced from end to end, in steps that move no atom by more than about 1 Å, so a short one may have no points but its ends and its top. No frequencies were calculated. Each energy is a single point on 36 k-points, with a search for lower electronic states, extrapolated from a smearing of 0.15 eV. There the program solves a few k-points and interpolates to the rest, and the search's trials take a coarser mesh. The other methods are such single points on r²SCAN's deciding structures, on 36 k-points, scaled to their own volume of Cu: PBEsol (510 eV, lengths × 0.9964) and RPBE (510 eV, lengths × 1.0269). Lengths, charges and moments are r²SCAN's. A route is a chain of hops that carries Sn on without end, at least partly along the named direction, and its migration barrier is its highest point over that defect's lowest form. A guest and its vacancy or extra atom travel together, within about half the cell's width, so routes on which they part are left out. Each activation energy counts from the lowest state in its own cell, so where the interface binds the mover it can have a higher one than the crystal and still carry more. An activation energy adds the cost of forming that defect from the lowest state of Sn in the same cell, with the host's atoms taken from or given to the perfect crystal.", "known_errors": "In random cases without a gap, a second search, twice as hard and on another potential, changed the easiest direction's value by 0.03 eV on average (2% of the mean value), and by over 0.1 eV in 4 of 32, and the other direction's by 0.02 eV on average (1% of the mean value), and by over 0.1 eV in 3 of 32. In tests, mostly of metals' grain boundaries, a new search in a cell of about twice the area changed the easiest direction's value by 0.15 eV on average (8% of the mean value), and by over 0.1 eV in 7 of 12, and the other direction's by 0.13 eV on average (6% of the mean value), and by over 0.1 eV in 3 of 11. One ordered boundary or interface at 0 K isn't a real one, which is more disordered and has many routes.", "lab_check": "This sort missed its lab check, of activation energies along wires' interfaces. Differences between liners or caps were off by 0.39 eV, or 128% of their measured size. Real liners and caps are often amorphous, and ours are crystals.", "clean_interface": {"method": "r²SCAN", "surface_cells_of_wire_and_partner": [4, 1], "angle_between_their_shortest_lattice_vectors_deg": 0.0, "wire_strain_percent": 0, "partner_principal_strains_percent": [2.8, 2.8], "wire_thickness_A": 14.3, "partner_thickness_A": 10.9, "wire_atoms_in_a_full_layer": 12, "wire_atoms_added_at_the_interface": 3, "wires_outer_layers": [{"atoms": 3, "spacing_from_the_partners_first_layer_A": 0.12}, {"atoms": 12, "spacing_from_the_partners_first_layer_A": 2.1}], "pairs_across_the_interface": {"Cu-O": {"shortest_A": 1.81, "within_2.38_A": {"pairs_per_nm2": 18.1, "mean_A": 1.93}}, "Cu-Si": {"shortest_A": 2.73, "within_2.92_A": {"pairs_per_nm2": 9.0, "mean_A": 2.76}}}, "work_of_separation_J_m2": 4.25, "parted_face": "The faces keep the interface's own arrangement or number of atoms, so they aren't both perfect.", "work_of_adhesion_against_a_perfect_face_J_m2": 3.77, "work_of_parting_one_layer_within_the_wire_J_m2": 3.17, "bonds_that_the_partners_bare_face_formed_A": {"O-O": [1.61, 1.61, 1.61]}, "found_by": "learned potentials' searches over translations and the number of the wire's atoms, with the lowest forms relaxed in r²SCAN. The orientation and termination were chosen, and the interface was kept sharp."}, "in_the_perfect_crystal": [{"defect": "Sn on a site", "searched": {"PET-MAD": {"starts": 5, "forms": 1}, "r²SCAN": {"forms": 1}}, "forms": [{"form": "A", "Sn": {"neighbours_A": {"Cu": [2.61, 2.61, 2.61, 2.61, 2.61, 2.62, 2.62, 2.62, 2.62, 2.62, 2.62, 2.62]}, "next_atom_beyond_those_A": 3.59, "Voronoi_volume_A3": 12.7, "from_the_nearest_Cu_site_A": 0.0, "Bader_charge_e": 0.35}, "over_the_lowest_form_eV": {"r²SCAN": 0.0}}], "lowest_form_over_the_lowest_state_of_Sn_here_eV": {"r²SCAN": 0.0, "PBEsol": 0.0, "RPBE": 0.0}}, {"defect": "Sn in place of Cu, with one Cu vacancy", "searched": {"PET-MAD": {"starts": 20, "forms": 6, "paths": 10}, "r²SCAN": {"forms": 2, "paths": 2, "further_tops_looked_at": 1}}, "forms": [{"form": "A", "Sn": {"neighbours_A": {"Cu": [2.56, 2.56, 2.56, 2.56, 2.61, 2.61, 2.68, 2.68, 2.68, 2.68, 2.74]}, "next_atom_beyond_those_A": 3.41, "Voronoi_volume_A3": 14.0, "from_the_nearest_Cu_site_A": 0.2, "Bader_charge_e": 0.36}, "emptiest_Cu_site_before_it_was_emptied": {"neighbours_A": {"Cu": [2.53, 2.53, 2.53, 2.53, 2.53, 2.53, 2.53, 2.53, 2.53, 2.53, 2.53, 2.53]}, "next_atom_beyond_those_A": 3.58, "Voronoi_volume_A3": 11.4}, "nearest_atom_to_that_site_now_A": 2.33, "Sn_to_that_A": 2.33, "over_the_lowest_form_eV": {"r²SCAN": 0.0}}, {"form": "B", "Sn": {"neighbours_A": {"Cu": [2.61, 2.61, 2.61, 2.61, 2.61, 2.62, 2.62, 2.62, 2.63, 2.63, 2.63, 2.63]}, "next_atom_beyond_those_A": 3.57, "Voronoi_volume_A3": 12.7, "from_the_nearest_Cu_site_A": 0.02, "Bader_charge_e": 0.35}, "emptiest_Cu_site_before_it_was_emptied": {"neighbours_A": {"Cu": [2.53, 2.53, 2.53, 2.53, 2.53, 2.53, 2.53, 2.53, 2.53, 2.53, 2.53, 2.53]}, "next_atom_beyond_those_A": 3.58, "Voronoi_volume_A3": 11.4}, "nearest_atom_to_that_site_now_A": 2.43, "Sn_to_that_A": 4.36, "over_the_lowest_form_eV": {"r²SCAN": 0.33}}], "lowest_form_over_the_lowest_state_of_Sn_here_eV": {"r²SCAN": 0.82, "PBEsol": 0.91, "RPBE": 0.72}, "main_hops": [{"hop": 1, "between_forms": ["A", "A"], "atoms_that_move_A": [["Sn", 2.13]], "Sn_at_the_top": {"neighbours_A": {"Cu": [2.45, 2.45, 2.45, 2.45, 2.79, 2.79, 2.79, 2.79]}, "next_atom_beyond_those_A": 3.33, "Voronoi_volume_A3": 15.6, "Bader_charge_e": 0.43}, "top_over_its_two_ends_eV": {"r²SCAN": [0.51, 0.51]}, "top_over_the_lowest_form_eV": {"r²SCAN": 0.51}}, {"hop": 2, "between_forms": ["A", "B"], "atoms_that_move_A": [["Cu", 2.42]], "Cu_at_the_top": {"neighbours_A": {"Cu": [2.33, 2.34, 2.35, 2.35]}, "next_atom_beyond_those_A": 2.73, "Voronoi_volume_A3": 14.5, "Bader_charge_e": 0.07}, "top_over_its_two_ends_eV": {"r²SCAN": [0.86, 0.52]}, "top_over_the_lowest_form_eV": {"r²SCAN": 0.86}}], "lowest_route_in_any_direction": {"hops_in_a_repeat": 7, "repeat_A": 2.53, "highest_hop": 2, "migration_barrier_eV": {"r²SCAN": 0.86, "PBEsol": 0.86, "RPBE": 0.73}}}, {"defect": "Sn as an interstitial, or on a site beside an interstitial Cu atom", "not_calculated": "The learned potential put this defect's forms, and any routes that it found, over 1 eV above another's."}], "at_the_interface": [{"defect": "Sn on a site", "searched": {"PET-MAD": {"starts": 25, "forms": 8}, "r²SCAN": {"forms": 3}}, "forms": [{"form": "A", "Sn": {"height_A": -0.89, "neighbours_A": {"O": [2.19], "Cu": [2.57, 2.59, 2.6, 2.62, 2.62, 2.64, 2.85, 2.87, 2.92, 2.93]}, "next_atom_beyond_those_A": 3.04, "Voronoi_volume_A3": 14.0, "from_the_nearest_Cu_site_A": 0.28, "Bader_charge_e": 0.75}, "over_the_lowest_form_eV": {"r²SCAN": 0.0}}, {"form": "B", "Sn": {"height_A": -0.91, "neighbours_A": {"O": [2.17], "Cu": [2.57, 2.58, 2.59, 2.61, 2.62, 2.64, 2.81, 2.83, 2.91, 2.95]}, "next_atom_beyond_those_A": 3.07, "Voronoi_volume_A3": 13.8, "from_the_nearest_Cu_site_A": 0.26, "Bader_charge_e": 0.74}, "over_the_lowest_form_eV": {"r²SCAN": 0.04}}], "lowest_form_over_the_lowest_state_of_Sn_here_eV": {"r²SCAN": 0.17, "PBEsol": 0.23, "RPBE": 0.06}}, {"defect": "Sn in place of Cu, with one Cu vacancy", "searched": {"PET-MAD": {"starts": 256, "forms": 220, "paths": 326}, "r²SCAN": {"forms": 22, "paths": 13, "further_tops_looked_at": 8}}, "forms": [{"form": "A", "Sn": {"height_A": -0.06, "neighbours_A": {"O": [2.03, 2.15]}, "next_atom_beyond_those_A": 2.63, "Voronoi_volume_A3": 14.8, "from_the_nearest_Cu_site_A": 1.32, "Bader_charge_e": 1.18}, "emptiest_Cu_site_before_it_was_emptied": {"height_A": -1.36, "neighbours_A": {"Cu": [2.43, 2.43, 2.44, 2.46, 2.48, 2.53, 2.53, 2.55, 2.55, 2.58]}, "next_atom_beyond_those_A": 3.12, "Voronoi_volume_A3": 12.8}, "nearest_atom_to_that_site_now_A": 1.34, "Sn_to_that_A": 1.34, "host_atoms_well_off_their_sites": 1, "over_the_lowest_form_eV": {"r²SCAN": 0.0}}, {"form": "B", "Sn": {"height_A": -0.28, "neighbours_A": {"O": [2.11, 2.14]}, "next_atom_beyond_those_A": 2.63, "Voronoi_volume_A3": 14.7, "from_the_nearest_Cu_site_A": 1.1, "Bader_charge_e": 1.12}, "emptiest_Cu_site_before_it_was_emptied": {"height_A": 0.73, "neighbours_A": {"O": [1.81, 1.82]}, "next_atom_beyond_those_A": 2.44, "Voronoi_volume_A3": 13.3}, "nearest_atom_to_that_site_now_A": 1.46, "Sn_to_that_A": 1.46, "over_the_lowest_form_eV": {"r²SCAN": 0.04}}, {"form": "C", "Sn": {"height_A": -0.7, "neighbours_A": {"O": [2.02]}, "next_atom_beyond_those_A": 2.56, "Voronoi_volume_A3": 13.8, "from_the_nearest_Cu_site_A": 0.51, "Bader_charge_e": 0.87}, "emptiest_Cu_site_before_it_was_emptied": {"height_A": 0.73, "neighbours_A": {"O": [1.81, 1.82]}, "next_atom_beyond_those_A": 2.44, "Voronoi_volume_A3": 13.3}, "nearest_atom_to_that_site_now_A": 1.43, "Sn_to_that_A": 2.45, "over_the_lowest_form_eV": {"r²SCAN": 0.1}}, {"form": "D", "Sn": {"height_A": -0.47, "neighbours_A": {"O": [2.13, 2.13], "Cu": [2.48, 2.49]}, "next_atom_beyond_those_A": 2.95, "Voronoi_volume_A3": 16.9, "from_the_nearest_Cu_site_A": 1.31, "Bader_charge_e": 1.09}, "emptiest_Cu_site_before_it_was_emptied": {"height_A": -1.14, "neighbours_A": {"O": [2.03]}, "next_atom_beyond_those_A": 2.52, "Voronoi_volume_A3": 11.7}, "nearest_atom_to_that_site_now_A": 1.53, "Sn_to_that_A": 1.53, "over_the_lowest_form_eV": {"r²SCAN": 0.56}}, {"form": "E", "Sn": {"height_A": 0.71, "neighbours_A": {"O": [2.0, 2.15, 2.28, 2.3], "Cu": [2.41]}, "next_atom_beyond_those_A": 2.88, "Voronoi_volume_A3": 13.0, "from_the_nearest_Cu_site_A": 1.6, "Bader_charge_e": 1.63}, "emptiest_Cu_site_before_it_was_emptied": {"height_A": -1.36, "neighbours_A": {"Cu": [2.43, 2.43, 2.44, 2.46, 2.48, 2.53, 2.53, 2.55, 2.55, 2.58]}, "next_atom_beyond_those_A": 3.12, "Voronoi_volume_A3": 12.8}, "nearest_atom_to_that_site_now_A": 2.34, "Sn_to_that_A": 3.49, "host_atoms_well_off_their_sites": 1, "over_the_lowest_form_eV": {"r²SCAN": 0.72}}, {"form": "F", "Sn": {"height_A": -0.92, "neighbours_A": {"O": [2.18], "Cu": [2.57, 2.59, 2.59, 2.6, 2.62, 2.64, 2.8, 2.82, 2.9, 2.94]}, "next_atom_beyond_those_A": 3.08, "Voronoi_volume_A3": 13.8, "from_the_nearest_Cu_site_A": 0.24, "Bader_charge_e": 0.74}, "emptiest_Cu_site_before_it_was_emptied": {"height_A": -1.36, "neighbours_A": {"Cu": [2.43, 2.43, 2.46, 2.46, 2.48, 2.53, 2.53, 2.55, 2.55, 2.58]}, "next_atom_beyond_those_A": 3.14, "Voronoi_volume_A3": 12.9}, "nearest_atom_to_that_site_now_A": 2.26, "Sn_to_that_A": 4.31, "over_the_lowest_form_eV": {"r²SCAN": 0.78}}, {"form": "G", "Sn": {"height_A": 0.69, "neighbours_A": {"O": [1.93, 2.14, 2.27, 2.37], "Cu": [2.41]}, "next_atom_beyond_those_A": 2.83, "Voronoi_volume_A3": 13.0, "from_the_nearest_Cu_site_A": 1.61, "Bader_charge_e": 1.65}, "emptiest_Cu_site_before_it_was_emptied": {"height_A": -1.14, "neighbours_A": {"O": [2.03]}, "next_atom_beyond_those_A": 2.52, "Voronoi_volume_A3": 11.7}, "nearest_atom_to_that_site_now_A": 2.31, "Sn_to_that_A": 2.79, "over_the_lowest_form_eV": {"r²SCAN": 0.92}}, {"form": "H", "Sn": {"height_A": -0.95, "neighbours_A": {"O": [2.16], "Cu": [2.53, 2.57, 2.64, 2.69, 2.7, 2.73, 2.85, 2.87]}, "next_atom_beyond_those_A": 2.96, "Voronoi_volume_A3": 14.8, "from_the_nearest_Cu_site_A": 0.25, "Bader_charge_e": 0.78}, "emptiest_Cu_site_before_it_was_emptied": {"height_A": -1.12, "neighbours_A": {"O": [2.05]}, "next_atom_beyond_those_A": 2.52, "Voronoi_volume_A3": 11.9}, "nearest_atom_to_that_site_now_A": 2.1, "Sn_to_that_A": 2.4, "over_the_lowest_form_eV": {"r²SCAN": 0.94}}], "lowest_form_over_the_lowest_state_of_Sn_here_eV": {"r²SCAN": 0.0, "PBEsol": 0.0, "RPBE": 0.0}, "main_hops": [{"hop": 1, "between_forms": ["A", "C"], "atoms_that_move_A": [["Cu", 2.9], ["Sn", 2.05]], "Sn_at_the_top": {"height_A": 0.58, "neighbours_A": {"O": [1.96, 2.12]}, "next_atom_beyond_those_A": 2.38, "Voronoi_volume_A3": 14.5, "Bader_charge_e": 1.44}, "top": "A saddle that converged only to 0.18 eV/Å.", "top_over_its_two_ends_eV": {"r²SCAN": [1.32, 1.22]}, "top_over_the_lowest_form_eV": {"r²SCAN": 1.32}}, {"hop": 2, "between_forms": ["D", "F"], "atoms_that_move_A": [["Cu", 2.36], ["Sn", 1.37]], "Sn_at_the_top": {"height_A": -0.86, "neighbours_A": {"O": [2.19, 2.74], "Cu": [2.52, 2.54, 2.63, 2.75, 2.85, 2.86, 2.88]}, "next_atom_beyond_those_A": 2.98, "Voronoi_volume_A3": 14.9, "Bader_charge_e": 0.82}, "top_over_its_two_ends_eV": {"r²SCAN": [0.76, 0.55]}, "top_over_the_lowest_form_eV": {"r²SCAN": 1.33}}, {"hop": 3, "between_forms": ["one that isn't listed", "one that isn't listed"], "atoms_that_move_A": [["Cu", 2.47]], "Cu_at_the_top": {"height_A": -1.26, "neighbours_A": {"Cu": [2.31, 2.32, 2.38]}, "next_atom_beyond_those_A": 2.63, "Voronoi_volume_A3": 16.9, "Bader_charge_e": 0.05}, "top_over_the_lowest_form_eV": {"r²SCAN": 1.37}}, {"hop": 4, "between_forms": ["one that isn't listed", "one that isn't listed"], "atoms_that_move_A": [["Cu", 2.8]], "Cu_at_the_top": {"height_A": -1.73, "neighbours_A": {"Cu": [2.22, 2.34, 2.34, 2.38, 2.46], "Sn": [2.38]}, "next_atom_beyond_those_A": 2.86, "Voronoi_volume_A3": 14.1, "Bader_charge_e": -0.1}, "top_over_the_lowest_form_eV": {"r²SCAN": 1.38}}, {"hop": 5, "between_forms": ["G", "E"], "atoms_that_move_A": [["Cu", 2.51]], "Cu_at_the_top": {"height_A": -1.21, "neighbours_A": {"O": [2.08], "Cu": [2.32, 2.38, 2.41]}, "next_atom_beyond_those_A": 2.7, "Voronoi_volume_A3": 15.5, "Bader_charge_e": 0.26}, "top_over_its_two_ends_eV": {"r²SCAN": [0.48, 0.68]}, "top_over_the_lowest_form_eV": {"r²SCAN": 1.4}}, {"hop": 6, "between_forms": ["one that isn't listed", "one that isn't listed"], "atoms_that_move_A": [["Cu", 2.45]], "Cu_at_the_top": {"height_A": -1.16, "neighbours_A": {"Cu": [2.33, 2.35, 2.37, 2.58, 2.68, 2.78], "O": [2.5]}, "next_atom_beyond_those_A": 2.96, "Voronoi_volume_A3": 15.1, "Bader_charge_e": 0.19}, "top_over_the_lowest_form_eV": {"r²SCAN": 1.44}}, {"hop": 7, "between_forms": ["F", "H"], "atoms_that_move_A": [["Cu", 2.56]], "Cu_at_the_top": {"height_A": -1.07, "neighbours_A": {"Cu": [2.3, 2.4, 2.41, 2.57, 2.66, 2.89], "O": [2.5, 2.9]}, "next_atom_beyond_those_A": 3.08, "Voronoi_volume_A3": 15.5, "Bader_charge_e": 0.2}, "top_over_its_two_ends_eV": {"r²SCAN": [0.74, 0.58]}, "top_over_the_lowest_form_eV": {"r²SCAN": 1.52}}], "lowest_route_along_[-101]": {"hops_in_a_repeat": 11, "repeat_A": {"[-101]": 5.06, "[1-21]": 0.0}, "highest_hop": 5, "migration_barrier_eV": {"r²SCAN": 1.4, "PBEsol": 1.57, "RPBE": 1.16}}, "lowest_route_along_[1-21]": {"hops_in_a_repeat": 12, "repeat_A": {"[-101]": 2.53, "[1-21]": 4.38}, "highest_hop": 7, "migration_barrier_eV": {"r²SCAN": 1.52, "PBEsol": 1.64, "RPBE": 1.18}}}, {"defect": "Sn as an interstitial, or on a site beside an interstitial Cu atom", "searched": {"PET-MAD": {"starts": 205, "forms": 99, "paths": 368}, "r²SCAN": {"forms": 6, "paths": 3, "further_tops_looked_at": 4}}, "forms": [{"form": "A", "Sn": {"height_A": 0.78, "neighbours_A": {"O": [1.94, 2.14, 2.44, 2.54], "Cu": [2.41]}, "next_atom_beyond_those_A": 2.91, "Voronoi_volume_A3": 13.8, "from_the_nearest_Cu_site_A": 1.23, "Bader_charge_e": 1.55}, "Cu_atom_farthest_off_a_site": {"height_A": 0.47, "neighbours_A": {"O": [1.95, 1.97], "Cu": [2.32, 2.41, 2.46]}, "next_atom_beyond_those_A": 2.98, "Voronoi_volume_A3": 13.7, "from_the_nearest_Cu_site_A": 2.05}, "Sn_to_that_A": 3.32, "host_atoms_well_off_their_sites": 5, "over_the_lowest_form_eV": {"r²SCAN": 0.0}}, {"form": "B", "Sn": {"height_A": 0.72, "neighbours_A": {"O": [2.0, 2.06]}, "next_atom_beyond_those_A": 2.38, "Voronoi_volume_A3": 13.5, "from_the_nearest_Cu_site_A": 2.11, "Bader_charge_e": 1.47}, "host_atoms_well_off_their_sites": 4, "over_the_lowest_form_eV": {"r²SCAN": 0.91}}], "lowest_form_over_the_lowest_state_of_Sn_here_eV": {"r²SCAN": 0.19, "PBEsol": 0.39, "RPBE": 0.26}, "main_hops": [{"hop": 1, "between_forms": ["B", "A"], "atoms_that_move_A": [["Sn", 2.54], ["O", 1.24], ["O", 0.89], ["O", 0.89], ["O", 0.81]], "Sn_at_the_top": {"height_A": 0.62, "neighbours_A": {"O": [2.13, 2.19]}, "next_atom_beyond_those_A": 2.48, "Voronoi_volume_A3": 13.7, "Bader_charge_e": 1.37}, "top_over_its_two_ends_eV": {"r²SCAN": [0.41, 1.32]}, "top_over_the_lowest_form_eV": {"r²SCAN": 1.32}}], "lowest_route_along_[-101]": {"hops_in_a_repeat": 5, "repeat_A": {"[-101]": 2.53, "[1-21]": 4.38}, "highest_hop": 1, "migration_barrier_eV": {"r²SCAN": 1.32, "PBEsol": 1.08, "RPBE": 1.21}}, "lowest_route_along_[1-21]": {"hops_in_a_repeat": 5, "repeat_A": {"[-101]": 2.53, "[1-21]": 4.38}, "highest_hop": 1, "migration_barrier_eV": {"r²SCAN": 1.32, "PBEsol": 1.08, "RPBE": 1.21}}}], "result": {"in the perfect crystal": {"carried_in_r²SCAN_by": "Sn in place of Cu, with one Cu vacancy", "activation_energy_eV": {"r²SCAN": 1.68, "PBEsol": 1.78, "RPBE": 1.46}}, "along [-101]": {"carried_in_r²SCAN_by": "Sn in place of Cu, with one Cu vacancy", "activation_energy_eV": {"r²SCAN": 1.4, "PBEsol": 1.47, "RPBE": 1.16}}, "along [1-21]": {"carried_in_r²SCAN_by": "Sn as an interstitial, or on a site beside an interstitial Cu atom", "activation_energy_eV": {"r²SCAN": 1.51, "PBEsol": 1.47, "RPBE": 1.18}}, "segregation_energy_eV_negative_if_bound": {"r²SCAN": -0.71, "PBEsol": -0.81, "RPBE": -0.54}, "easiest_top_over_the_lowest_state_in_the_perfect_crystal_eV": {"r²SCAN": 0.69, "PBEsol": 0.65, "RPBE": 0.61}, "easiest_direction_less_the_perfect_crystal_eV": {"r²SCAN": -0.27, "PBEsol": -0.31, "RPBE": -0.3}, "agreement": "The methods agree on the sign. In r²SCAN, PBEsol and RPBE the activation energy is lower along the interface. They span 0.04 eV, or 13% of the largest.", "with_the_segregation_energy_counted": {"about": "That difference plus the segregation energy is the change in the activation energy of the flux of Sn, while it's dilute and in equilibrium with the perfect crystal. A strongly bound one soon fills its sites, and then gains less.", "easiest_direction_less_the_perfect_crystal_eV": {"r²SCAN": -0.98, "PBEsol": -1.12, "RPBE": -0.84}, "agreement": "The methods agree on the sign. In r²SCAN, PBEsol and RPBE that flux has a lower activation energy along the interface. They span 0.28 eV, or 25% of the largest."}, "log10_rates": {"about": "The common logarithm of (kT/h) exp(−E/kT), per second, with that activation energy as E. The prefactor is assumed, and entropies and correlation are left out, so it may be off by a few powers of ten.", "at_100_C": {"easiest direction": {"r²SCAN": -6.0, "PBEsol": -7.0, "RPBE": -2.8, "spread": 4.2}, "perfect crystal": {"r²SCAN": -9.8, "PBEsol": -11.2, "RPBE": -6.8, "spread": 4.4}}, "at_400_C": {"easiest direction": {"r²SCAN": 2.7, "PBEsol": 2.1, "RPBE": 4.5, "spread": 2.4}, "perfect crystal": {"r²SCAN": 0.6, "PBEsol": -0.2, "RPBE": 2.2, "spread": 2.4}}}}, "structures": {"of": "Sn in place of Cu, with one Cu vacancy, at the interface, relaxed in r²SCAN", "cell_A": [[7.585, 4.3792, 0.0], [-7.585, 4.3792, 0.0], [0.9284, 1.6236, 25.1475]], "interface_at_z_A": 12.57, "symbols": "Si Si Si O O O O O O Cu Cu Cu Cu Cu Cu Cu Cu Cu Cu Cu Cu O O O O O O Si Si Si O O O O O O Si Si Si O O O O O O Si Si Si O O O O O O Si Si Si O O O O O O Cu Cu Cu Cu Cu Cu Cu Cu Cu Cu Cu Cu Cu Cu Cu Cu Cu Cu Cu Cu Cu Cu Cu Cu Cu Cu Cu Cu Cu Cu Cu Cu Cu Cu Cu Cu Cu Cu Cu Cu Cu Cu Cu Cu Cu Cu Cu Cu Cu Cu Cu Cu Cu Cu Cu Cu Cu Cu Cu Cu Cu Cu Cu Cu Cu Cu Cu Cu Cu Cu Cu Cu Cu Sn", "lowest_form_A": [[4.91, 5.27, 21.64], [2.38, 0.89, 21.64], [7.44, 0.89, 21.64], [4.43, 3.96, 22.44], [1.9, 8.34, 22.44], [6.96, -0.42, 22.44], [2.57, 2.06, 22.78], [7.63, 2.06, 22.78], [5.1, 6.44, 22.78], [5.28, -0.58, 23.81], [3.96, 1.52, 24.16], [1.36, 1.56, 24.25], [7.8, -0.66, 24.17], [6.41, 1.56, 24.25], [2.75, 3.8, 23.81], [1.43, 5.9, 24.16], [7.81, 3.8, 23.81], [5.28, 3.72, 24.17], [3.88, 5.94, 24.25], [2.75, 8.1, 24.17], [6.49, 5.9, 24.16], [2.55, 4.22, 13.4], [7.36, 4.16, 13.34], [5.0, 0.28, 13.27], [4.82, 2.85, 14.07], [2.13, 6.79, 13.57], [7.07, -2.04, 13.62], [5.08, 1.34, 14.51], [2.52, 5.47, 14.43], [7.5, 5.37, 14.42], [4.0, 5.72, 15.06], [1.43, 1.19, 15.01], [6.57, 1.22, 15.14], [3.97, 0.79, 15.58], [1.49, 5.1, 15.63], [6.5, 5.06, 15.65], [5.04, 5.34, 16.27], [2.5, 0.98, 16.22], [7.62, 0.94, 16.31], [4.52, 4.03, 17.04], [2.06, 8.4, 17.02], [7.17, -0.4, 17.09], [2.54, 2.25, 17.21], [7.7, 2.21, 17.3], [5.15, 6.61, 17.26], [3.49, 3.28, 18.04], [1.04, 7.67, 18.06], [6.09, -1.1, 18.06], [2.53, 4.37, 18.73], [7.64, 4.38, 18.72], [5.11, -0.0, 18.71], [4.38, 2.49, 19.13], [1.94, 6.92, 19.17], [6.93, -1.88, 19.2], [4.91, 1.14, 19.84], [2.39, 5.52, 19.85], [7.45, 5.51, 19.86], [3.83, 5.76, 20.55], [1.29, 1.4, 20.56], [6.34, 1.4, 20.56], [3.81, 0.64, 20.91], [1.28, 5.04, 20.92], [6.34, 5.0, 20.93], [5.53, -2.99, 1.01], [4.26, -0.83, 0.99], [1.75, -0.81, 1.08], [0.5, 1.41, 1.03], [6.81, -0.81, 1.07], [3.0, 1.39, 1.0], [1.73, 3.56, 0.99], [0.48, 5.78, 1.01], [5.56, 1.42, 1.02], [4.28, 3.57, 1.07], [3.03, 5.79, 1.03], [6.79, 3.56, 0.99], [6.8, 5.03, 3.09], [5.53, -1.54, 3.09], [3.02, 7.22, 3.11], [1.74, 0.66, 3.09], [0.48, 2.85, 3.11], [4.27, 0.65, 3.07], [3.0, 2.84, 3.08], [1.74, 5.03, 3.08], [6.8, 0.66, 3.08], [5.55, 2.85, 3.11], [4.28, 5.04, 3.09], [0.47, 7.23, 3.09], [0.48, 8.68, 5.17], [6.79, -2.27, 5.16], [4.27, 6.48, 5.17], [3.0, -0.08, 5.15], [1.73, 2.11, 5.15], [5.52, -0.07, 5.14], [4.26, 2.11, 5.14], [3.0, 4.3, 5.15], [0.46, 4.31, 5.15], [6.8, 2.12, 5.17], [5.54, 4.3, 5.18], [1.74, 6.49, 5.15], [1.75, 7.93, 7.23], [0.47, 1.38, 7.22], [5.53, 5.75, 7.28], [4.27, -0.83, 7.21], [2.99, 1.38, 7.2], [6.77, -0.82, 7.21], [5.52, 1.38, 7.18], [4.26, 3.57, 7.21], [1.71, 3.57, 7.21], [0.47, 5.77, 7.24], [6.81, 3.58, 7.25], [2.99, 5.75, 7.21], [3.02, 7.16, 9.3], [1.7, 0.63, 9.26], [5.53, -1.55, 9.38], [4.26, 0.62, 9.21], [0.42, 2.82, 9.27], [6.75, 0.64, 9.24], [5.53, 2.85, 9.23], [2.97, 2.86, 9.24], [1.74, 5.05, 9.32], [0.51, 7.23, 9.34], [4.24, 5.0, 9.29], [4.32, 6.37, 11.36], [2.98, -0.08, 11.18], [0.5, 8.66, 11.43], [6.82, -2.22, 11.53], [5.5, -0.06, 11.39], [1.72, 2.08, 11.23], [0.42, 4.34, 11.22], [6.77, 2.1, 11.21], [4.24, 2.07, 11.18], [2.93, 4.26, 11.39], [1.75, 6.5, 11.51], [6.78, 5.03, 9.4], [3.59, 7.86, 13.35], [1.0, 3.29, 13.35], [5.38, 4.02, 12.52]], "top_of_the_easiest_route_A": [[4.91, 5.27, 21.64], [2.38, 0.89, 21.64], [7.44, 0.89, 21.64], [4.43, 3.96, 22.44], [1.9, 8.34, 22.44], [6.96, -0.42, 22.44], [2.57, 2.06, 22.78], [7.63, 2.06, 22.78], [5.1, 6.44, 22.78], [5.28, -0.58, 23.81], [3.96, 1.52, 24.16], [1.36, 1.56, 24.25], [7.8, -0.66, 24.17], [6.41, 1.56, 24.25], [2.75, 3.8, 23.81], [1.43, 5.9, 24.16], [7.81, 3.8, 23.81], [5.28, 3.72, 24.17], [3.88, 5.94, 24.25], [2.75, 8.1, 24.17], [6.49, 5.9, 24.16], [2.65, 4.32, 13.47], [7.3, 4.2, 13.38], [4.87, -0.31, 13.49], [5.05, 2.32, 13.48], [1.73, 6.78, 14.19], [7.14, -2.01, 13.5], [4.95, 1.0, 14.4], [2.44, 5.38, 14.68], [7.42, 5.44, 14.41], [3.85, 5.79, 15.31], [1.32, 1.23, 15.06], [6.52, 1.15, 15.11], [3.88, 0.89, 15.61], [1.39, 4.74, 15.76], [6.4, 5.18, 15.64], [4.96, 5.3, 16.37], [2.4, 0.97, 16.25], [7.54, 0.78, 16.38], [4.49, 3.87, 16.97], [1.99, 8.35, 16.99], [6.92, -0.5, 17.07], [2.45, 2.18, 17.32], [7.68, 2.11, 17.27], [5.05, 6.41, 17.52], [3.47, 3.21, 18.05], [1.0, 7.61, 18.04], [5.98, -1.21, 18.19], [2.56, 4.36, 18.72], [7.6, 4.32, 18.7], [5.03, -0.08, 18.8], [4.38, 2.45, 19.14], [1.91, 6.88, 19.15], [6.97, -1.89, 19.25], [4.91, 1.12, 19.88], [2.4, 5.51, 19.85], [7.45, 5.46, 19.87], [3.83, 5.77, 20.54], [1.32, 1.34, 20.52], [6.36, 1.39, 20.53], [3.84, 0.65, 20.98], [1.29, 5.03, 20.91], [6.34, 4.98, 20.93], [5.54, -2.95, 1.0], [4.27, -0.79, 0.99], [1.77, -0.78, 1.06], [0.52, 1.44, 1.01], [6.82, -0.78, 1.06], [3.02, 1.43, 1.0], [1.74, 3.59, 0.99], [0.49, 5.8, 1.0], [5.58, 1.44, 1.01], [4.29, 3.6, 1.07], [3.05, 5.82, 1.01], [6.8, 3.58, 0.98], [6.82, 5.08, 3.06], [5.55, -1.48, 3.07], [3.04, 7.28, 3.09], [1.77, 0.72, 3.07], [0.51, 2.9, 3.09], [4.3, 0.72, 3.06], [3.02, 2.9, 3.08], [1.77, 5.09, 3.06], [6.82, 0.71, 3.07], [5.56, 2.9, 3.1], [4.29, 5.1, 3.07], [0.49, 7.28, 3.07], [0.51, 8.76, 5.12], [6.82, -2.2, 5.11], [4.3, 6.58, 5.15], [3.04, 0.01, 5.14], [1.78, 2.18, 5.14], [5.56, 0.01, 5.12], [4.29, 2.2, 5.13], [3.04, 4.39, 5.14], [0.51, 4.38, 5.12], [6.83, 2.19, 5.13], [5.55, 4.39, 5.14], [1.78, 6.57, 5.12], [1.78, 8.05, 7.17], [0.5, 1.47, 7.16], [5.54, 5.87, 7.22], [4.33, -0.68, 7.22], [3.05, 1.49, 7.23], [6.83, -0.75, 7.12], [5.56, 1.51, 7.17], [4.29, 3.68, 7.23], [1.78, 3.66, 7.2], [0.53, 5.86, 7.16], [6.81, 3.68, 7.17], [3.05, 5.86, 7.19], [3.04, 7.35, 9.2], [2.96, 0.08, 11.16], [1.75, 0.76, 9.2], [5.58, -1.42, 9.32], [4.37, 0.83, 9.33], [0.51, 2.92, 9.22], [6.84, 0.66, 9.07], [5.56, 3.04, 9.29], [3.08, 2.97, 9.35], [1.8, 5.14, 9.24], [0.48, 7.39, 9.2], [4.3, 5.12, 9.32], [4.23, 6.56, 11.23], [6.82, 5.2, 9.23], [6.82, -2.08, 11.42], [5.42, -0.06, 11.49], [1.77, 2.18, 11.21], [0.5, 4.38, 11.19], [6.79, 1.93, 10.96], [4.36, 2.28, 11.52], [2.98, 4.43, 11.46], [1.74, 6.67, 11.2], [6.78, 4.27, 11.36], [3.18, 7.62, 13.2], [1.12, 3.3, 13.3], [7.38, 2.21, 13.29]]}, "run_times": ["search for forms and paths on the learned potential PET-MAD, 23 runs (107 to 139 atoms): 2 to 6,841 s each on 8 vCPUs (AMD EPYC, AMD EPYC 9755, Intel Xeon).", "search for forms and paths on the learned potential PET-MAD, 4 runs (137 to 139 atoms): 38 to 3,585 s each on 16 vCPUs (AMD EPYC, AMD EPYC 9755).", "force constants on the learned potential PET-MAD, from which DFT's optimiser starts, 16 runs (137 to 139 atoms): 46 to 315 s each on 8 vCPUs (AMD EPYC, AMD EPYC 9755, Intel Xeon).", "r²SCAN relaxations of forms, paths and saddles in the DFT code, 22 runs (137 to 139 atoms): 12 to 159 s each on one H100.", "r²SCAN single point, with a search for lower electronic states, in the DFT code, 25 runs (107 to 139 atoms): 36 to 63 s each on one H100.", "PBEsol stresses of the perfect crystal, for its lattice, in the DFT code (1 atoms): 4 s on 16 vCPUs (AMD EPYC).", "PBEsol single point, with a search for lower electronic states, in the DFT code, 12 runs (107 to 139 atoms): 26 to 31 s each on one H100.", "RPBE stresses of the perfect crystal, for its lattice, in the DFT code (1 atoms): 5 s on 16 vCPUs (AMD EPYC).", "RPBE single point, with a search for lower electronic states, in the DFT code, 12 runs (107 to 139 atoms): 25 to 40 s each on one H100.", "r²SCAN single point, with a search for lower electronic states, in the DFT code (138 atoms): 46 s on one H200.", "PBEsol single point, with a search for lower electronic states, in the DFT code (138 atoms): 27 s on one H200.", "RPBE single point, with a search for lower electronic states, in the DFT code (138 atoms): 26 s on one H200.", "r²SCAN relaxations of forms, paths and saddles in the DFT code, 5 runs (107 to 108 atoms): 192 to 555 s each on 8 vCPUs (AMD EPYC 9755, Intel Xeon).", "r²SCAN single point, with a search for lower electronic states, in the DFT code (108 atoms): 441 s on 16 vCPUs (AMD EPYC).", "PBEsol single point, with a search for lower electronic states, in the DFT code (108 atoms): 281 s on 16 vCPUs (AMD EPYC).", "RPBE single point, with a search for lower electronic states, in the DFT code (108 atoms): 298 s on 16 vCPUs (AMD EPYC)."]}